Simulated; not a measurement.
{"formula": "CaB2S4", "space_group": "R-3", "property": "Bader charges", "method": {"name": "r²SCAN, with Bader's analysis of the density", "program": "our DFT code", "known_error": "In our tests on over 100 crystals, our DFT code's and VASP's mean charges of an element differed by 0.01 e in the median, and by about 0.3 e at most, in perchlorates, where our DFT code's match a calculation with all the electrons."}, "notes": ["Sites are numbered by element in the order of the structure's list, and are given only where an element's atoms differ by 0.05 e or more.", "A Bader charge is not an oxidation state: in a salt it's usually smaller, and in an alloy it also counts how the atoms share the space.", "Our own script averages the atoms' charges, and gives any maximum of the density on a bond between two like atoms of a non-metal or metalloid to those atoms.", "The remaining notes are on the crystal's structure and ground state.", "The gap in r²SCAN is typically 20 to 30% too narrow, by our tests."], "structure": {"cell": {"a": 8.559, "c": 20.776}, "sites": [["Ca", "3a", 0, 0, 0], ["Ca", "6c", 0, 0, 0.1886], ["B", "18f", 0.0382, 0.2197, 0.583], ["S", "18f", 0.0406, 0.2353, 0.4128], ["S", "18f", 0.0456, 0.2743, 0.9079]], "relaxed_in": "r²SCAN", "starting_structure": "a guess, made by putting other elements into another crystal's structure, and relaxing or resizing it with learned potentials"}, "values": {"mean_charges_e": {"Ca": 1.6, "B": 1.79, "S": -1.3}, "charges_of_unlike_sites_e": {"Ca1": 1.57, "Ca2": 1.62, "S1": -1.27, "S2": -1.33}, "mean_basin_volumes_Å3": {"Ca": 15.4, "B": 4.2, "S": 30.4}}, "ground_state": {"method": "r²SCAN", "program": "our DFT code", "energy_above_hull_meV_per_atom": 41, "magnetic_order": "none"}, "notes_on_the_results": {"notes": ["The remaining notes are on the crystal's structure and ground state.", "Another structure of this formula, one built by analogy with a form of CaGa₂S₄, in space group Cccm, lies 41 meV per atom below the crystal."]}, "run_times": {"this_property": ["Our DFT code, r²SCAN single point with Bader charges (21 atoms, 98 k-points): 10 s on 16 vCPUs (AMD EPYC)."]}}